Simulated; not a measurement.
{"material": "P6₃mc AlN(10-10) on Pbcn AlTaO₄(010)", "family": "junctions of semiconductors and insulators", "design": {"substrate": "AlTaO4", "film": "AlN", "fit": 1}, "method": "One abrupt interface between two stoichiometric slabs in vacuum, at 0 K, with the film strained to the substrate. Indices are on the axes of each space group's standard setting. Each crystal was relaxed beforehand in r²SCAN+rVV10 in VASP. The learned potential PET-MAD ranked its faces and endings, and with D3 chose the arrangement, and but for magnetic metals and some other magnets set the film's thinning and inner displacements and each slab's far face, which DFT holds as they are. r²SCAN+rVV10 in our DFT code (PAW, 480 eV, dipole correction) relaxed up to 6 Å on each side of the interface, and the same atoms of each slab alone, for up to three pairs of endings. The values are those of the pair with the highest work of separation less the cost of its two cuts, which is the potential's less what the bare slabs gain in DFT. Band edges are those of the unstrained bulk crystals in HSE06, plus any spin–orbit shift from r²SCAN in VASP, lined up by the atoms' potentials in each slab's middle, and followed to the interface along any field there.", "check_against_measurements": {"summary": "The valence offsets were compared with published measurements on 103 pairs, whatever face was measured, and the conduction offsets on 40, many of them derived from measured gaps. They were 0.91 and 0.93 eV off (root mean square). Half of the valence offsets were within 0.38 eV, but 19 missed by over 1 eV, and the worst by 3.9 eV. Sorted afterwards, those with a face that is said to be made neutral by a partly filled plane, or with a warning of a field, did no better than predicting no change, and those with a gap of over 6 eV were about 1.2 eV off. The work and the dipole are unchecked. About a fifth of the library was added after this comparison: most of its magnets, ordered alloys and semimetals, every crystal of over 24 atoms, and those with Pr, Nd or a noble gas.", "properties": {"valence offset": {"bar": "missed, with a mean error in a change of 0.92 eV, against a bar of 0.35 and 1.76 for predicting no change", "least_change_taken_as_resolved": "0.95 eV"}, "conduction offset": {"bar": "missed, with a mean error in a change of 0.70 eV, against a bar of 0.35 and 1.42 for predicting no change", "least_change_taken_as_resolved": "0.95 eV"}}}, "warnings": ["Nothing tests how far the two crystals would react in time, or whether this interface could be grown. Other faces, endings or oxygen contents can give very different values."], "substrate": {"formula": "AlTaO4", "space_group": "Pbcn", "lattice_lengths_A": [4.462, 11.259, 4.749], "face": "(010)", "cells_in_the_ending": 1, "outer_planes_before_relaxing": "AlO₂, TaO₂ at 1.4 Å, TaO₂ at 2.9 Å", "on_the_relaxed_bare_face": "each element's outermost atom lies at a depth of 0.0 Å for O, 0.4 Å for Al and 1.2 Å for Ta", "hse06_gap_eV": 4.98, "r2scan_rvv10_gap_without_spin_orbit_coupling_eV": 3.94, "spin_orbit_coupling_included": true, "bare_ionisation_energy_eV": 7.74, "bare_electron_affinity_eV": 2.75}, "film": {"formula": "AlN", "space_group": "P6_3mc", "lattice_lengths_A": [3.102, 3.102, 4.972], "face": "(10-10)", "cells_in_the_ending": 1, "outer_planes_before_relaxing": "AlN, AlN at 0.9 Å, AlN at 2.7 Å", "on_the_relaxed_bare_face": "each element's outermost atom lies at a depth of 0.0 Å for N and 0.2 Å for Al", "note": "The lattice lengths are the unstrained crystal's, and the bare levels the strained film's.", "hse06_gap_eV": 5.64, "r2scan_rvv10_gap_without_spin_orbit_coupling_eV": 4.88, "spin_orbit_coupling_included": false, "bare_ionisation_energy_eV": 6.71, "bare_electron_affinity_eV": 1.07}, "fit": "3 cells of AlN(10-10) on 2 of AlTaO₄(010), with [0001] along [001], in 42.4 Å² and 180 atoms; the film is strained by −4.1% and −4.5% in the plane and +3.0% along its normal", "values": {"valence_offset_eV": 1.88, "conduction_offset_eV": 2.54, "work_of_separation_J_per_m2": 3.02, "shortest_distance_across_A": 1.83, "interface_dipole_eV": 0.86, "alignment": "staggered (type II), with the lower conduction edge in AlTaO₄ and the higher valence edge in AlN"}, "standard_errors": {}, "definitions": {"valence_offset_eV": "The film's valence edge less the substrate's.", "conduction_offset_eV": "The film's conduction edge less the substrate's.", "work_of_separation_J_per_m2": "The energy to part the interface into two relaxed slabs, with the film still strained.", "shortest_distance_across_A": "The shortest distance between an atom of the substrate and one of the film.", "interface_dipole_eV": "How far joining raises the film's levels against the substrate's, from where a common vacuum level puts them."}, "search": ["the learned potential PET-MAD, with D3's dispersion, relaxed 32 placings, and has a work of separation of 3.20 J/m² for this one", "AlTaO₄ ends, before relaxing and in one cell of its face, in AlO₂, TaO₂ at 1.4 Å, TaO₂ at 2.9 Å", "AlN ends, before relaxing and in one cell of its face, in AlN, AlN at 0.9 Å, AlN at 2.7 Å"], "other_endings": [], "bonding": "shortest distance across 1.83 Å (Al–O, the film's atom first); contacts within 1.17 times their covalent radii and 0.7 Å of both atoms' shortest: Al–O 9.4 per nm² at 1.83–2.08 Å, N–Al 7.1 per nm² at 1.84–2.08 Å, Al–Al 2.4 per nm² at 2.66 Å", "structure": {"cell_A": [[0.0, 4.749, 0.0], [-8.925, 0.0, 0.0], [0.0, 0.0, 53.76]], "symbols": "O O Al Ta O O O O Ta Al O O O O Al Ta O O O O Ta Al O O O O Al Ta O O O O Ta Al O O O O Al Ta O O O O Ta Al O O O O Al Ta O O O O Ta Al O O O O Al Ta O O O O Ta Al O O O O Al Ta O O O O Ta Al O O O O Al Ta O O O O Ta Al O O Al N Al N Al N Al N Al N Al N Al N Al N Al N Al N Al N Al N Al N Al N Al N Al N Al N Al N Al N Al N Al N Al N Al N Al N Al N Al N Al N Al N Al N Al N Al N Al N Al N Al N Al N Al N Al N Al N Al N Al N Al N Al N", "substrate_atoms": 96, "positions_from_the_learned_potential_A": [[-3.28, 4.62, 6.61], [-1.18, 2.5, 6.61], [-4.46, 1.19, 6.97], [-2.23, 3.56, 7.8], [-3.5, 2.09, 8.15], [-0.96, 0.29, 8.15], [-3.22, 4.4, 9.53], [-1.24, 2.72, 9.53], [-4.46, 1.19, 9.83], [-2.23, 3.56, 10.9], [-3.27, 2.02, 11.04], [-1.19, 0.36, 11.04], [-1.19, 2.74, 12.32], [-3.27, 4.39, 12.32], [-2.23, 1.19, 12.41], [-4.46, 3.56, 13.57], [-1.22, 0.39, 13.78], [-3.24, 1.99, 13.78], [-1.01, 2.76, 15.2], [-3.45, 4.36, 15.2], [-2.23, 1.19, 15.41], [-4.46, 3.56, 16.57], [-1.04, 0.36, 16.66], [-3.42, 2.01, 16.66], [-3.42, 4.39, 17.95], [-1.04, 2.74, 17.95], [-4.46, 1.19, 18.04], [-2.23, 3.56, 19.2], [-3.45, 1.99, 19.41], [-1.01, 0.39, 19.41], [-3.24, 4.36, 20.83], [-1.22, 2.76, 20.83], [-4.46, 1.19, 21.04], [-2.23, 3.56, 22.2], [-3.27, 2.01, 22.29], [-1.19, 0.36, 22.29], [-1.2, 2.74, 23.59], [-3.28, 4.37, 23.62], [-2.25, 1.18, 23.64], [-4.47, 3.57, 24.9], [-1.21, 0.38, 25.01], [-3.26, 1.97, 25.03], [-1.02, 2.77, 26.46], [-3.46, 4.31, 26.55], [-2.23, 1.15, 26.61], [-4.38, 3.51, 28.05], [-1.06, 0.38, 27.85], [-3.31, 1.85, 28.03], [-7.74, 4.62, 6.61], [-5.64, 2.5, 6.61], [-8.92, 1.19, 6.97], [-6.69, 3.56, 7.8], [-7.96, 2.09, 8.15], [-5.43, 0.29, 8.15], [-7.69, 4.4, 9.53], [-5.7, 2.72, 9.53], [-0.0, 1.19, 9.83], [-6.69, 3.56, 10.9], [-7.74, 2.02, 11.04], [-5.65, 0.36, 11.04], [-5.66, 2.74, 12.32], [-7.73, 4.39, 12.32], [-6.69, 1.19, 12.41], [0.0, 3.56, 13.57], [-5.68, 0.39, 13.78], [-7.7, 1.99, 13.78], [-5.47, 2.76, 15.2], [-7.91, 4.36, 15.2], [-6.69, 1.19, 15.41], [0.0, 3.56, 16.57], [-5.5, 0.36, 16.66], [-7.89, 2.01, 16.66], [-7.89, 4.39, 17.95], [-5.5, 2.74, 17.95], [0.0, 1.19, 18.04], [-6.69, 3.56, 19.2], [-7.91, 1.99, 19.41], [-5.47, 0.39, 19.41], [-7.7, 4.36, 20.83], [-5.68, 2.76, 20.83], [0.0, 1.19, 21.04], [-6.69, 3.56, 22.2], [-7.73, 2.01, 22.29], [-5.66, 0.36, 22.29], [-5.65, 2.76, 23.63], [-7.72, 4.39, 23.59], [-6.68, 1.19, 23.65], [-8.92, 3.57, 24.81], [-5.68, 0.41, 25.06], [-7.71, 1.99, 25.02], [-5.45, 2.81, 26.58], [-7.88, 4.32, 26.47], [-6.69, 1.24, 26.64], [-8.9, 3.51, 27.75], [-5.51, 0.57, 27.93], [-7.95, 1.86, 27.94], [-4.32, 3.11, 46.91], [-4.32, 1.37, 47.15], [-2.83, 0.87, 46.25], [-2.83, 3.76, 46.14], [-2.83, 3.21, 44.32], [-2.83, 1.36, 44.38], [-1.34, 0.86, 43.42], [-1.34, 3.75, 43.39], [-4.32, 3.23, 41.6], [-4.32, 1.37, 41.61], [-2.83, 0.85, 40.64], [-2.83, 3.74, 40.63], [-2.83, 3.23, 38.83], [-2.83, 1.37, 38.85], [-1.34, 0.85, 37.88], [-1.34, 3.74, 37.86], [-4.32, 3.23, 36.07], [-4.32, 1.37, 36.08], [-2.83, 0.85, 35.11], [-2.83, 3.74, 35.1], [-2.8, 3.23, 33.31], [-2.8, 1.38, 33.33], [-1.34, 0.89, 32.29], [-1.35, 3.77, 32.28], [-4.3, 3.21, 30.7], [-4.33, 1.36, 30.67], [-2.88, 0.94, 29.62], [-2.98, 3.86, 29.57], [-7.29, 3.11, 46.91], [-7.29, 1.37, 47.15], [-5.81, 0.87, 46.25], [-5.81, 3.76, 46.14], [-5.81, 3.21, 44.32], [-5.81, 1.36, 44.38], [-4.32, 0.86, 43.42], [-4.32, 3.75, 43.39], [-7.29, 3.23, 41.6], [-7.29, 1.37, 41.61], [-5.8, 0.85, 40.64], [-5.8, 3.74, 40.63], [-5.8, 3.23, 38.83], [-5.8, 1.37, 38.85], [-4.32, 0.85, 37.88], [-4.32, 3.74, 37.86], [-7.29, 3.23, 36.07], [-7.29, 1.37, 36.08], [-5.8, 0.85, 35.11], [-5.8, 3.74, 35.1], [-5.83, 3.21, 33.32], [-5.83, 1.35, 33.34], [-4.31, 0.84, 32.43], [-4.32, 3.74, 32.45], [-7.26, 3.16, 30.47], [-7.31, 1.3, 30.54], [-5.77, 0.7, 29.72], [-5.7, 3.57, 29.61], [-1.34, 3.11, 46.91], [-1.34, 1.37, 47.15], [-8.78, 0.87, 46.25], [-8.78, 3.76, 46.14], [-8.78, 3.21, 44.32], [-8.78, 1.36, 44.38], [-7.29, 0.86, 43.42], [-7.29, 3.75, 43.39], [-1.34, 3.23, 41.6], [-1.34, 1.37, 41.61], [-8.78, 0.85, 40.64], [-8.78, 3.74, 40.63], [-8.78, 3.23, 38.83], [-8.78, 1.37, 38.85], [-7.29, 0.85, 37.88], [-7.29, 3.74, 37.86], [-1.34, 3.23, 36.07], [-1.34, 1.37, 36.08], [-8.78, 0.85, 35.11], [-8.78, 3.74, 35.1], [-8.79, 3.23, 33.27], [-8.79, 1.37, 33.31], [-7.31, 0.82, 32.33], [-7.29, 3.71, 32.3], [-1.4, 3.32, 30.44], [-1.34, 1.45, 30.48], [-8.79, 0.91, 29.45], [-8.75, 3.78, 29.56]], "relaxed_positions_A": [[-3.28, 4.62, 6.61], [-1.18, 2.5, 6.61], [-4.46, 1.19, 6.97], [-2.23, 3.56, 7.8], [-3.5, 2.09, 8.15], [-0.96, 0.29, 8.15], [-3.22, 4.4, 9.53], [-1.24, 2.72, 9.53], [-4.46, 1.19, 9.83], [-2.23, 3.56, 10.9], [-3.27, 2.02, 11.04], [-1.19, 0.36, 11.04], [-1.19, 2.74, 12.32], [-3.27, 4.39, 12.32], [-2.23, 1.19, 12.41], [-4.46, 3.56, 13.57], [-1.22, 0.39, 13.78], [-3.24, 1.99, 13.78], [-1.01, 2.76, 15.2], [-3.45, 4.36, 15.2], [-2.23, 1.19, 15.41], [-4.46, 3.56, 16.57], [-1.04, 0.36, 16.66], [-3.42, 2.01, 16.66], [-3.42, 4.39, 17.95], [-1.04, 2.74, 17.95], [-4.46, 1.19, 18.04], [-2.23, 3.56, 19.2], [-3.45, 1.99, 19.41], [-1.01, 0.39, 19.41], [-3.24, 4.36, 20.83], [-1.22, 2.76, 20.83], [-4.46, 1.19, 21.04], [-2.23, 3.56, 22.2], [-3.27, 2.01, 22.29], [-1.19, 0.36, 22.29], [-1.19, 2.73, 23.58], [-3.28, 4.37, 23.61], [-2.25, 1.18, 23.65], [-4.47, 3.57, 24.9], [-1.21, 0.38, 25.01], [-3.26, 1.97, 25.03], [-1.02, 2.77, 26.46], [-3.46, 4.31, 26.54], [-2.24, 1.15, 26.62], [-4.38, 3.52, 28.06], [-1.05, 0.38, 27.83], [-3.3, 1.85, 28.03], [-7.74, 4.62, 6.61], [-5.64, 2.5, 6.61], [-8.92, 1.19, 6.97], [-6.69, 3.56, 7.8], [-7.96, 2.09, 8.15], [-5.43, 0.29, 8.15], [-7.69, 4.4, 9.53], [-5.7, 2.72, 9.53], [-0.0, 1.19, 9.83], [-6.69, 3.56, 10.9], [-7.74, 2.02, 11.04], [-5.65, 0.36, 11.04], [-5.66, 2.74, 12.32], [-7.73, 4.39, 12.32], [-6.69, 1.19, 12.41], [0.0, 3.56, 13.57], [-5.68, 0.39, 13.78], [-7.7, 1.99, 13.78], [-5.47, 2.76, 15.2], [-7.91, 4.36, 15.2], [-6.69, 1.19, 15.41], [0.0, 3.56, 16.57], [-5.5, 0.36, 16.66], [-7.89, 2.01, 16.66], [-7.89, 4.39, 17.95], [-5.5, 2.74, 17.95], [0.0, 1.19, 18.04], [-6.69, 3.56, 19.2], [-7.91, 1.99, 19.41], [-5.47, 0.39, 19.41], [-7.7, 4.36, 20.83], [-5.68, 2.76, 20.83], [0.0, 1.19, 21.04], [-6.69, 3.56, 22.2], [-7.73, 2.01, 22.29], [-5.66, 0.36, 22.29], [-5.65, 2.75, 23.61], [-7.73, 4.39, 23.57], [-6.68, 1.19, 23.66], [-8.92, 3.57, 24.81], [-5.68, 0.4, 25.05], [-7.71, 1.99, 25.02], [-5.45, 2.81, 26.56], [-7.88, 4.31, 26.47], [-6.69, 1.24, 26.64], [-8.9, 3.52, 27.75], [-5.51, 0.57, 27.92], [-7.95, 1.87, 27.94], [-4.34, 3.11, 46.93], [-4.34, 1.37, 47.17], [-2.85, 0.87, 46.27], [-2.85, 3.77, 46.16], [-2.85, 3.22, 44.34], [-2.85, 1.37, 44.4], [-1.36, 0.86, 43.44], [-1.36, 3.75, 43.41], [-4.33, 3.23, 41.62], [-4.33, 1.37, 41.63], [-2.85, 0.86, 40.66], [-2.85, 3.75, 40.65], [-2.85, 3.23, 38.85], [-2.85, 1.37, 38.87], [-1.36, 0.86, 37.9], [-1.36, 3.75, 37.88], [-4.33, 3.23, 36.08], [-4.33, 1.37, 36.1], [-2.85, 0.86, 35.13], [-2.85, 3.75, 35.12], [-2.82, 3.24, 33.33], [-2.82, 1.38, 33.34], [-1.35, 0.89, 32.31], [-1.37, 3.77, 32.29], [-4.32, 3.21, 30.7], [-4.34, 1.36, 30.67], [-2.89, 0.94, 29.63], [-2.99, 3.86, 29.56], [-7.31, 3.11, 46.93], [-7.31, 1.37, 47.17], [-5.82, 0.87, 46.27], [-5.82, 3.77, 46.16], [-5.82, 3.22, 44.34], [-5.82, 1.37, 44.4], [-4.33, 0.86, 43.44], [-4.34, 3.75, 43.41], [-7.31, 3.23, 41.62], [-7.31, 1.37, 41.63], [-5.82, 0.86, 40.66], [-5.82, 3.75, 40.65], [-5.82, 3.23, 38.85], [-5.82, 1.37, 38.87], [-4.33, 0.86, 37.9], [-4.33, 3.75, 37.88], [-7.31, 3.23, 36.08], [-7.31, 1.37, 36.1], [-5.82, 0.86, 35.13], [-5.82, 3.75, 35.12], [-5.85, 3.21, 33.34], [-5.84, 1.36, 33.35], [-4.33, 0.84, 32.44], [-4.33, 3.75, 32.45], [-7.27, 3.16, 30.49], [-7.32, 1.3, 30.54], [-5.79, 0.7, 29.72], [-5.71, 3.58, 29.61], [-1.36, 3.11, 46.93], [-1.36, 1.37, 47.17], [-8.8, 0.87, 46.27], [-8.8, 3.77, 46.16], [-8.8, 3.22, 44.34], [-8.8, 1.37, 44.4], [-7.31, 0.86, 43.44], [-7.31, 3.75, 43.41], [-1.36, 3.23, 41.62], [-1.36, 1.37, 41.63], [-8.8, 0.86, 40.66], [-8.8, 3.75, 40.65], [-8.8, 3.23, 38.85], [-8.8, 1.37, 38.87], [-7.31, 0.86, 37.9], [-7.31, 3.75, 37.88], [-1.36, 3.23, 36.08], [-1.36, 1.37, 36.1], [-8.8, 0.86, 35.13], [-8.8, 3.75, 35.12], [-8.8, 3.24, 33.29], [-8.8, 1.37, 33.32], [-7.32, 0.83, 32.35], [-7.3, 3.71, 32.31], [-1.42, 3.33, 30.45], [-1.35, 1.46, 30.49], [-8.81, 0.91, 29.47], [-8.77, 3.78, 29.56]], "largest_force_eV_per_A": 0.07}, "run_times": ["structure search with the learned potential PET-MAD and D3 (180 atoms): 303 s on 16 vCPUs (Intel Xeon).", "r²SCAN+rVV10 potentials and edges of a bulk crystal in our DFT code, 2 runs (4 to 24 atoms): 4 to 7 s each on 16 vCPUs (AMD EPYC).", "HSE06 band edges of a bulk crystal in our DFT code (24 atoms): 12 s on 60 vCPUs (AMD EPYC).", "HSE06 band edges of a bulk crystal in our DFT code (4 atoms): 8 s on 16 vCPUs (Intel Xeon).", "r²SCAN+rVV10 relaxation of a slab in our DFT code, 3 runs (84 to 180 atoms): 43 to 446 s each on 16 vCPUs (AMD EPYC, Intel Xeon).", "r²SCAN+rVV10 single point of a slab in our DFT code, 3 runs (84 to 180 atoms): 42 to 250 s each on 16 vCPUs (Intel Xeon)."]}